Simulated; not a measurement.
{"material": "amorphous Si₆₀Y₄₀ oxynitride with 14% N", "family": "silicate, aluminate and oxynitride glasses", "design": {"Al": 0, "Mg": 0, "Sr": 0, "La": 0, "Y": 40, "Sc": 0, "Ta": 0, "Ti": 0, "nitrogen": 14}, "nominal_atomic_percent": {"Si": 22.37, "Y": 14.91, "O": 53.94, "N": 8.78}, "method": "One small cell of this glass, which a learned potential quenched from the melt. r²SCAN in the DFT code relaxed the atoms without spin, in a cell whose volume the potential had set, and HSE06 was run on the result. A gap lies between a cell's highest filled and lowest empty levels at Γ, so tail and defect states count. The formation energy is from the elements' crystals and O₂ and N₂ molecules, with no correction. The quench is many orders of magnitude faster than any real melt's, and the glass has no hydrogen or pores, so a deposited film may be denser or lighter. This composition may crystallise, unmix or lose nitrogen when it is really melted.", "check_against_measurements": "None of these values has been checked against measurements.", "atoms_in_the_cell": {"N": 7, "O": 45, "Si": 18, "Y": 13}, "shows_crystalline_order": false, "formation_energy_ev_per_atom": -3.031, "r2scan_gap_ev": 4.002, "hse06_gap_ev": 4.956, "relaxation": {"converged": true, "steps": 5, "energy_change_ev": -0.122, "largest_force_left_ev_per_angstrom": 0.053}, "structure_from_the_learned_potential": {"cubic_cell_side_angstrom": 10.378, "positions_angstrom": {"N": [[8.18, 5.628, 3.054], [1.907, 8.144, 8.577], [9.625, 9.358, 1.966], [7.68, 3.134, 8.632], [2.441, 6.092, 2.809], [0.898, 5.366, 6.204], [6.314, 5.401, 5.096]], "O": [[8.758, 0.83, 0.154], [2.767, 2.194, 7.488], [2.323, 8.806, 1.882], [6.43, 2.317, 0.63], [5.908, 4.717, 9.986], [0.089, 5.072, 1.723], [9.95, 7.66, 7.304], [9.048, 9.439, 4.541], [5.776, 2.429, 5.813], [3.417, 8.235, 4.074], [6.965, 9.994, 2.101], [1.005, 0.209, 3.894], [5.274, 2.067, 8.469], [3.18, 1.704, 10.071], [4.075, 7.351, 9.744], [9.773, 9.082, 9.416], [1.697, 6.356, 0.159], [7.145, 8.031, 5.439], [4.54, 10.176, 1.17], [0.952, 2.686, 4.637], [0.981, 0.266, 0.247], [0.075, 2.704, 8.746], [0.752, 8.023, 3.849], [6.567, 6.36, 7.563], [9.384, 3.169, 6.509], [7.973, 10.117, 7.068], [5.452, 4.491, 2.824], [2.454, 4.02, 1.066], [5.126, 1.572, 3.304], [5.913, 7.807, 1.532], [6.439, 9.312, 9.858], [2.753, 5.45, 8.313], [3.6, 4.538, 5.961], [3.221, 6.961, 6.234], [8.333, 3.971, 0.776], [4.197, 0.227, 5.295], [7.759, 3.227, 3.772], [9.53, 5.182, 8.325], [2.46, 1.784, 2.491], [0.872, 10.014, 7.158], [10.216, 2.121, 2.32], [6.808, 0.215, 4.758], [8.732, 5.94, 5.951], [3.823, 10.254, 8.277], [8.33, 6.668, 0.671]], "Si": [[5.931, 9.378, 1.031], [1.061, 1.777, 3.317], [7.055, 3.587, 10.14], [10.002, 6.077, 7.028], [6.875, 4.624, 3.654], [0.401, 8.763, 8.158], [8.84, 5.37, 1.495], [3.767, 1.507, 8.534], [7.16, 6.483, 6.062], [10.31, 9.385, 3.482], [2.19, 7.718, 3.075], [7.761, 9.576, 5.589], [1.717, 5.408, 1.47], [9.208, 3.576, 8.096], [9.856, 10.007, 0.408], [5.485, 1.196, 4.873], [2.63, 6.778, 9.273], [2.513, 5.538, 6.673]], "Y": [[1.09, 2.432, 0.306], [7.191, 0.788, 8.812], [7.94, 1.586, 2.181], [3.018, 9.1, 6.569], [0.831, 1.858, 6.758], [5.508, 3.958, 7.17], [9.733, 4.296, 4.597], [7.858, 7.919, 2.593], [6.258, 6.899, 9.759], [3.553, 10.291, 3.151], [4.405, 2.874, 1.561], [2.872, 9.552, 10.226], [4.191, 5.944, 4.315]]}}, "structure_relaxed_by_dft": {"cubic_cell_side_angstrom": 10.378, "positions_angstrom": {"N": [[8.182, 5.636, 3.056], [1.89, 8.117, 8.59], [9.642, 9.387, 1.932], [7.665, 3.153, 8.605], [2.393, 6.062, 2.881], [0.945, 5.425, 6.213], [6.324, 5.355, 5.127]], "O": [[8.781, 0.865, 0.109], [2.726, 2.163, 7.514], [2.311, 8.779, 1.927], [6.415, 2.346, 0.611], [5.921, 4.748, 9.966], [0.076, 5.072, 1.714], [9.911, 7.666, 7.323], [9.017, 9.436, 4.498], [5.82, 2.418, 5.797], [3.333, 8.218, 4.164], [7.004, 10.047, 2.06], [0.975, 0.227, 3.903], [5.259, 2.053, 8.438], [3.212, 1.725, 10.092], [4.073, 7.356, 9.748], [9.753, 9.094, 9.416], [1.723, 6.377, 0.217], [7.138, 8.007, 5.433], [4.538, 10.183, 1.196], [0.957, 2.713, 4.599], [0.998, 0.273, 0.199], [0.058, 2.702, 8.694], [0.686, 8.007, 3.843], [6.617, 6.359, 7.571], [9.37, 3.186, 6.461], [7.991, 10.116, 7.031], [5.455, 4.476, 2.839], [2.442, 4.009, 1.104], [5.132, 1.563, 3.31], [5.937, 7.852, 1.511], [6.417, 9.366, 9.848], [2.744, 5.411, 8.374], [3.607, 4.513, 6.005], [3.314, 6.933, 6.331], [8.316, 3.984, 0.769], [4.162, 0.254, 5.31], [7.776, 3.218, 3.744], [9.526, 5.178, 8.293], [2.48, 1.745, 2.509], [0.86, 9.988, 7.157], [10.255, 2.132, 2.26], [6.733, 0.147, 4.766], [8.768, 5.955, 5.924], [3.798, 10.244, 8.313], [8.327, 6.674, 0.668]], "Si": [[5.946, 9.425, 1.025], [1.066, 1.785, 3.292], [7.05, 3.609, 10.119], [10.021, 6.089, 7.022], [6.891, 4.615, 3.658], [0.384, 8.752, 8.172], [8.831, 5.372, 1.495], [3.755, 1.493, 8.546], [7.185, 6.462, 6.064], [10.304, 9.396, 3.46], [2.149, 7.696, 3.126], [7.751, 9.554, 5.566], [1.712, 5.4, 1.505], [9.195, 3.579, 8.049], [9.868, 10.04, 0.379], [5.464, 1.193, 4.878], [2.629, 6.759, 9.301], [2.542, 5.526, 6.738]], "Y": [[1.103, 2.438, 0.236], [7.195, 0.794, 8.767], [7.96, 1.638, 2.124], [3.005, 9.064, 6.603], [0.824, 1.828, 6.723], [5.571, 3.941, 7.169], [9.778, 4.355, 4.576], [7.877, 7.945, 2.55], [6.271, 6.918, 9.749], [3.55, 10.25, 3.175], [4.39, 2.859, 1.595], [2.88, 9.518, 10.248], [4.18, 5.916, 4.38]]}}, "run_times": ["a learned potential's quench at 7 K/ps in LAMMPS, 4 melts to a run, 4 runs (397 to 402 atoms): 3,592 to 3,657 s each on 4 vCPUs (AMD EPYC).", "a learned potential's quench of 6 small cells in LAMMPS (78 atoms): 221 s on 4 vCPUs (AMD EPYC).", "r²SCAN relaxation, 6 runs (78 to 83 atoms): 23 to 76 s each on 16 vCPUs (Intel Xeon).", "r²SCAN single point, 6 runs (78 to 83 atoms): 7 to 12 s each on 16 vCPUs (Intel Xeon).", "HSE06 single point, 6 runs (78 to 83 atoms): 23 to 34 s each on 16 vCPUs (Intel Xeon)."]}